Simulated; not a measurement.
{"material": "P2₁/c Ba₃As₁₄(010) on P-4m2 InGaAs₂(112) [zincblende (110)]", "family": "junctions of semiconductors and insulators", "design": {"substrate": "InGaAs2", "film": "Ba3As14", "fit": 1}, "method": "One abrupt interface between two stoichiometric slabs in vacuum, at 0 K, with the film strained to the substrate. Indices are on the axes of each space group's standard setting. Each crystal was relaxed beforehand in r²SCAN+rVV10 in VASP. The learned potential PET-MAD ranked its faces and endings, and with D3 chose the arrangement, and but for magnetic metals and some other magnets set the film's thinning and inner displacements and each slab's far face, which DFT holds as they are. r²SCAN+rVV10 in our DFT code (PAW, 480 eV, dipole correction) relaxed up to 6 Å on each side of the interface, and the same atoms of each slab alone, for up to three pairs of endings. The values are those of the pair with the highest work of separation less the cost of its two cuts, which is the potential's less what the bare slabs gain in DFT. Band edges are those of the unstrained bulk crystals in HSE06, plus any spin–orbit shift from r²SCAN in VASP, lined up by the atoms' potentials in each slab's middle, and followed to the interface along any field there.", "check_against_measurements": {"summary": "The valence offsets were compared with published measurements on 103 pairs, whatever face was measured, and the conduction offsets on 40, many of them derived from measured gaps. They were 0.91 and 0.93 eV off (root mean square). Half of the valence offsets were within 0.38 eV, but 19 missed by over 1 eV, and the worst by 3.9 eV. Sorted afterwards, those with a face that is said to be made neutral by a partly filled plane, or with a warning of a field, did no better than predicting no change, and those with a gap of over 6 eV were about 1.2 eV off. The work and the dipole are unchecked. About a fifth of the library was added after this comparison: most of its magnets, ordered alloys and semimetals, every crystal of over 24 atoms, and those with Pr, Nd or a noble gas.", "properties": {"valence offset": {"bar": "missed, with a mean error in a change of 0.92 eV, against a bar of 0.35 and 1.76 for predicting no change", "least_change_taken_as_resolved": "0.95 eV"}, "conduction offset": {"bar": "missed, with a mean error in a change of 0.70 eV, against a bar of 0.35 and 1.42 for predicting no change", "least_change_taken_as_resolved": "0.95 eV"}}}, "warnings": ["InGaAs₂ is a small ordered cell, which stands for a crystal whose mixed atoms are usually disordered. Its gap and band edges may differ from a random one's by a few tenths of an eV.", "Only those faces of Ba₃As₁₄ that have small cells were tried, so it may have one of lower energy.", "Nothing tests how far the two crystals would react in time, or whether this interface could be grown. Other faces, endings or oxygen contents can give very different values."], "caution": "Some of these results are doubtful; see the notes after them.", "substrate": {"formula": "InGaAs2", "space_group": "P-4m2", "lattice_lengths_A": [4.129, 4.129, 5.929], "face": "(112)", "cells_in_the_ending": 1, "outer_planes_before_relaxing": "InGaAs₂, InGaAs₂ at 2.2 Å", "on_the_relaxed_bare_face": "each element's outermost atom lies at a depth of 0.0 Å for As, 0.7 Å for In and 0.8 Å for Ga", "hse06_gap_eV": 0.56, "r2scan_rvv10_gap_without_spin_orbit_coupling_eV": 0.33, "spin_orbit_coupling_included": true, "bare_ionisation_energy_eV": 5.05, "bare_electron_affinity_eV": 4.49}, "film": {"formula": "Ba3As14", "space_group": "P2_1/c", "lattice_lengths_A": [6.878, 13.681, 12.175], "face": "(010)", "cells_in_the_ending": 1, "outer_planes_before_relaxing": "As, As at 0.8 Å, As at 1.3 Å, BaAs at 1.8 Å (the cut goes through a plane of As₂, and leaves it partly filled, with As)", "on_the_relaxed_bare_face": "each element's outermost atom lies at a depth of 0.0 Å for As and 2.2 Å for Ba", "note": "The lattice lengths are the unstrained crystal's, and the bare levels the strained film's.", "hse06_gap_eV": 1.76, "r2scan_rvv10_gap_without_spin_orbit_coupling_eV": 1.4, "spin_orbit_coupling_included": true, "bare_ionisation_energy_eV": 5.55, "bare_electron_affinity_eV": 3.79}, "fit": "2 cells of Ba₃As₁₄(010) on 3 of InGaAs₂(112), with [101] along [20-1], in 145.8 Å² and 268 atoms; the film is strained by +4.2% and +1.0% in the plane and −1.7% along its normal", "values": {"valence_offset_eV": -0.94, "conduction_offset_eV": 0.26, "work_of_separation_J_per_m2": 0.57, "shortest_distance_across_A": 2.57, "interface_dipole_eV": -0.44, "alignment": "straddling (type I), with the lower conduction edge in InGaAs₂ and the higher valence edge in InGaAs₂"}, "standard_errors": {}, "definitions": {"valence_offset_eV": "The film's valence edge less the substrate's.", "conduction_offset_eV": "The film's conduction edge less the substrate's.", "work_of_separation_J_per_m2": "The energy to part the interface into two relaxed slabs, with the film still strained.", "shortest_distance_across_A": "The shortest distance between an atom of the substrate and one of the film.", "interface_dipole_eV": "How far joining raises the film's levels against the substrate's, from where a common vacuum level puts them."}, "search": ["the learned potential PET-MAD, with D3's dispersion, relaxed 32 placings, and has a work of separation of 0.58 J/m² for this one", "InGaAs₂ ends, before relaxing and in one cell of its face, in InGaAs₂, InGaAs₂ at 2.2 Å", "Ba₃As₁₄ ends, before relaxing and in one cell of its face, in As, As at 0.8 Å, As at 1.3 Å, BaAs at 1.8 Å (the cut goes through a plane of As₂, and leaves it partly filled, with As)", "InGaAs₂'s indices are on its ordered cell's axes, and its (112) is the (110) face of its parent zincblende"], "other_endings": [], "bonding": "shortest distance across 2.57 Å (As–Ga, the film's atom first); contacts within 1.17 times their covalent radii and 0.7 Å of both atoms' shortest: As–Ga 1.4 per nm² at 2.57–2.59 Å, As–In 1.4 per nm² at 2.71–2.75 Å, Ba–As 2.7 per nm² at 3.32–3.66 Å, Ba–Ga 0.7 per nm² at 3.79 Å, Ba–In 0.7 per nm² at 3.82 Å", "structure": {"cell_A": [[5.839, 8.321, 0.0], [-11.678, 8.321, 0.0], [0.0, 0.0, 64.0]], "symbols": "As In Ga As As In Ga As As In Ga As As In Ga As As In Ga As As In Ga As As In Ga As As In Ga As As In Ga As As In Ga As As In Ga As As In Ga As As In Ga As As In Ga As As In Ga As As In Ga As As In Ga As As In Ga As As In Ga As As In Ga As As In Ga As As In Ga As As In Ga As As In Ga As As In Ga As As In Ga As As In Ga As As In Ga As As In Ga As As In Ga As As In Ga As As In Ga As As In Ga As As As As Ba As As As As Ba As As As As Ba As As As As As As Ba As As As As Ba As As As As Ba As As As As As As Ba As As As As Ba As As As As Ba As As As As As As Ba As As As As Ba As As As As Ba As As As As As As Ba As As As As Ba As As As As Ba As As As As As As Ba As As As As Ba As As As As Ba As As As As As As Ba As As As As Ba As As As As Ba As As As As As As Ba As As As As Ba As As As As Ba As As As", "substrate_atoms": 132, "positions_from_the_learned_potential_A": [[-1.53, 10.0, 6.96], [-6.25, 12.24, 7.7], [-6.26, 8.0, 7.77], [-7.6, 6.08, 7.12], [-10.21, 7.96, 9.3], [-2.9, 10.12, 9.24], [-2.91, 14.29, 9.31], [-4.36, 12.29, 9.47], [-7.31, 5.92, 11.35], [-5.86, 16.42, 11.47], [-5.86, 12.22, 11.47], [-1.51, 10.24, 11.5], [-4.38, 12.17, 13.44], [-2.92, 14.34, 13.53], [-2.92, 10.18, 13.53], [-10.22, 8.18, 13.61], [-1.46, 10.13, 15.52], [-0.0, 12.29, 15.61], [-5.84, 16.45, 15.61], [-7.3, 6.13, 15.69], [-10.22, 8.08, 17.6], [-2.92, 10.24, 17.69], [-2.92, 14.4, 17.69], [-4.38, 12.41, 17.77], [-7.3, 6.03, 19.68], [-5.84, 16.52, 19.77], [-0.0, 12.35, 19.77], [-1.46, 10.36, 19.85], [-4.38, 12.3, 21.76], [-2.92, 14.47, 21.85], [-2.92, 10.31, 21.85], [-10.22, 8.31, 21.93], [-1.5, 10.26, 23.85], [-5.81, 12.43, 23.98], [-5.85, 16.56, 23.9], [-7.33, 6.22, 24.05], [-10.25, 8.13, 25.89], [-2.92, 10.46, 26.05], [-2.9, 14.5, 26.14], [-4.47, 12.57, 26.25], [-7.25, 6.15, 28.21], [-6.08, 8.31, 27.45], [-6.26, 12.54, 28.06], [-1.75, 10.51, 28.34], [-7.37, 10.0, 6.96], [-0.41, 3.92, 7.7], [5.42, 8.0, 7.77], [4.08, 6.08, 7.12], [1.47, 7.96, 9.3], [-8.74, 10.12, 9.24], [2.93, 5.97, 9.31], [1.48, 3.97, 9.47], [-7.31, 14.24, 11.35], [-0.02, 8.09, 11.47], [-0.02, 3.9, 11.47], [-7.34, 10.24, 11.5], [1.46, 3.85, 13.44], [2.92, 6.02, 13.53], [-8.76, 10.18, 13.53], [1.46, 8.18, 13.61], [-7.3, 10.13, 15.52], [-5.84, 12.29, 15.61], [-0.0, 8.13, 15.61], [-7.3, 14.46, 15.69], [1.46, 8.08, 17.6], [-8.76, 10.24, 17.69], [2.92, 6.08, 17.69], [1.46, 4.09, 17.77], [-7.3, 14.35, 19.68], [-0.0, 8.19, 19.77], [-5.84, 12.35, 19.77], [-7.3, 10.36, 19.85], [1.46, 3.98, 21.76], [2.92, 6.15, 21.85], [-8.76, 10.31, 21.85], [1.46, 8.31, 21.93], [-7.3, 10.25, 23.86], [-0.05, 4.05, 23.86], [0.01, 8.29, 23.96], [4.37, 6.27, 24.0], [1.4, 8.23, 26.02], [-8.78, 10.27, 26.05], [2.93, 6.29, 26.03], [1.59, 4.21, 25.9], [3.89, 6.14, 28.24], [-6.03, 16.37, 27.91], [-0.24, 4.2, 27.41], [-7.42, 10.37, 28.3], [-1.53, 1.68, 6.96], [-0.41, 12.24, 7.7], [-0.42, 8.0, 7.77], [-1.76, 6.08, 7.12], [-4.37, 7.96, 9.3], [2.94, 10.12, 9.24], [-2.91, 5.97, 9.31], [-4.36, 3.97, 9.47], [-1.47, 5.92, 11.35], [-5.86, 8.09, 11.47], [-0.02, 12.22, 11.47], [-1.51, 1.92, 11.5], [-4.38, 3.85, 13.44], [-2.92, 6.02, 13.53], [2.92, 10.18, 13.53], [-4.38, 8.18, 13.61], [-1.46, 1.8, 15.52], [-0.0, 3.97, 15.61], [-5.84, 8.13, 15.61], [-1.46, 6.13, 15.69], [-4.38, 8.08, 17.6], [2.92, 10.24, 17.69], [-2.92, 6.08, 17.69], [-4.38, 4.09, 17.77], [-1.46, 6.03, 19.68], [-5.84, 8.19, 19.77], [-0.0, 4.03, 19.77], [-1.46, 2.04, 19.85], [-4.38, 3.98, 21.76], [-2.92, 6.15, 21.85], [2.92, 10.31, 21.85], [-4.38, 8.31, 21.93], [-1.5, 1.89, 23.89], [-0.01, 12.39, 23.9], [-5.89, 8.23, 23.86], [-1.44, 6.25, 24.01], [-4.25, 8.21, 25.72], [2.99, 10.33, 26.19], [-2.94, 6.11, 25.99], [-4.38, 4.13, 26.04], [-1.69, 6.01, 28.11], [-0.4, 8.31, 27.97], [-0.14, 12.3, 27.9], [-1.19, 2.2, 28.32], [-3.83, 8.96, 57.04], [-3.33, 6.77, 56.11], [-5.54, 5.85, 55.7], [-1.93, 10.35, 54.82], [0.47, 5.56, 55.42], [-0.64, 3.53, 54.54], [-2.68, 7.42, 53.83], [2.39, 8.66, 53.3], [-3.87, 4.47, 53.14], [-4.62, 8.68, 53.21], [0.5, 9.83, 52.45], [-7.24, 5.33, 52.18], [-2.53, 11.55, 51.33], [-0.57, 6.81, 51.12], [-2.16, 2.91, 50.71], [1.41, 10.42, 50.27], [-3.84, 6.11, 50.27], [2.0, 8.19, 49.47], [-4.42, 8.33, 49.47], [-2.16, 9.15, 49.03], [-6.41, 4.74, 48.62], [-2.52, 5.3, 48.41], [-1.43, 7.41, 47.55], [-5.34, 7.72, 47.3], [1.48, 10.83, 46.59], [-3.91, 10.75, 46.51], [-3.44, 6.52, 46.43], [3.37, 9.63, 45.72], [-0.54, 9.93, 45.47], [0.55, 12.05, 44.6], [-1.41, 4.29, 44.39], [0.18, 8.19, 44.0], [2.45, 9.01, 43.54], [-3.98, 9.15, 43.55], [-3.97, 2.91, 42.75], [-3.39, 6.93, 42.75], [-5.65, 6.11, 42.3], [-1.4, 10.53, 41.9], [0.55, 5.81, 41.7], [-0.54, 3.7, 40.82], [-2.47, 7.54, 40.58], [2.4, 8.58, 39.87], [-3.91, 4.5, 39.78], [-4.36, 8.76, 39.71], [0.5, 9.79, 39.0], [-7.27, 5.33, 38.75], [-2.52, 11.54, 37.88], [-0.57, 6.81, 37.67], [-2.16, 2.91, 37.27], [1.41, 10.42, 36.82], [-3.84, 6.11, 36.82], [2.0, 8.19, 36.03], [-4.42, 8.33, 36.03], [-2.16, 9.15, 35.59], [-6.49, 4.87, 35.18], [-2.54, 5.27, 34.98], [-1.39, 7.37, 34.16], [-5.26, 7.77, 33.79], [0.78, 10.63, 33.36], [-3.86, 10.85, 33.18], [-3.4, 6.49, 32.99], [2.92, 9.91, 32.51], [-0.94, 9.59, 31.89], [-0.22, 11.92, 31.5], [-1.52, 4.34, 31.01], [0.37, 8.06, 30.59], [2.3, 9.45, 30.2], [-4.36, 3.46, 29.82], [2.01, 4.8, 57.04], [-9.17, 10.93, 56.11], [0.3, 1.69, 55.7], [3.9, 6.19, 54.82], [-5.37, 9.72, 55.42], [-6.48, 7.69, 54.54], [-8.51, 11.58, 53.83], [-3.45, 12.82, 53.3], [-9.71, 8.63, 53.14], [1.22, 4.52, 53.21], [-5.34, 13.99, 52.45], [-1.4, 1.17, 52.18], [3.31, 7.39, 51.33], [-6.41, 10.97, 51.12], [-7.99, 7.07, 50.71], [-4.43, 14.58, 50.27], [-9.68, 10.27, 50.27], [-3.84, 12.35, 49.47], [1.42, 4.17, 49.47], [-8.0, 13.31, 49.03], [-0.58, 0.58, 48.62], [-8.36, 9.46, 48.41], [-7.27, 11.57, 47.55], [0.5, 3.56, 47.3], [-4.36, 14.99, 46.59], [1.93, 6.59, 46.51], [-9.28, 10.68, 46.43], [-2.47, 13.79, 45.72], [-6.38, 14.1, 45.47], [-5.28, 16.21, 44.6], [-7.25, 8.45, 44.39], [-5.65, 12.35, 44.0], [-3.39, 13.17, 43.54], [1.86, 4.99, 43.55], [-9.81, 7.07, 42.75], [-9.23, 11.09, 42.75], [0.19, 1.95, 42.3], [4.43, 6.37, 41.9], [-5.29, 9.97, 41.7], [-6.38, 7.86, 40.82], [-8.31, 11.7, 40.58], [-3.44, 12.75, 39.87], [-9.75, 8.67, 39.78], [1.48, 4.6, 39.71], [-5.34, 13.95, 39.0], [-1.43, 1.17, 38.75], [3.32, 7.38, 37.88], [-6.41, 10.97, 37.67], [-7.99, 7.07, 37.27], [-4.43, 14.58, 36.82], [-9.68, 10.27, 36.82], [-3.84, 12.35, 36.03], [1.42, 4.17, 36.03], [-8.0, 13.31, 35.59], [-0.66, 0.75, 35.16], [-8.39, 9.44, 34.97], [-7.24, 11.54, 34.14], [0.57, 3.64, 33.79], [-5.12, 14.78, 33.38], [1.98, 6.71, 33.2], [-9.26, 10.68, 32.99], [-2.95, 14.04, 32.63], [-6.8, 13.81, 31.84], [-5.98, 16.11, 31.49], [-7.35, 8.52, 31.13], [-5.51, 12.26, 30.51], [-3.47, 13.53, 30.3], [-10.07, 7.51, 29.87]], "relaxed_positions_A": [[-1.53, 10.0, 6.96], [-6.25, 12.24, 7.7], [-6.26, 8.0, 7.77], [-7.6, 6.08, 7.12], [-10.21, 7.96, 9.3], [-2.9, 10.12, 9.24], [-2.91, 14.29, 9.31], [-4.36, 12.29, 9.47], [-7.31, 5.92, 11.35], [-5.86, 16.42, 11.47], [-5.86, 12.22, 11.47], [-1.51, 10.24, 11.5], [-4.38, 12.17, 13.44], [-2.92, 14.34, 13.53], [-2.92, 10.18, 13.53], [-10.22, 8.18, 13.61], [-1.46, 10.13, 15.52], [0.0, 12.29, 15.61], [-5.84, 16.45, 15.61], [-7.3, 6.13, 15.69], [-10.22, 8.08, 17.6], [-2.92, 10.24, 17.69], [-2.92, 14.4, 17.69], [-4.38, 12.41, 17.77], [-7.3, 6.03, 19.68], [-5.84, 16.52, 19.77], [0.0, 12.35, 19.77], [-1.46, 10.36, 19.85], [-4.38, 12.3, 21.76], [-2.92, 14.47, 21.85], [-2.92, 10.31, 21.85], [-10.22, 8.31, 21.93], [-1.5, 10.26, 23.85], [-5.82, 12.43, 23.97], [-5.84, 16.56, 23.89], [-7.32, 6.22, 24.05], [-10.25, 8.11, 25.89], [-2.93, 10.46, 26.05], [-2.88, 14.5, 26.15], [-4.47, 12.58, 26.24], [-7.22, 6.15, 28.23], [-6.06, 8.31, 27.44], [-6.27, 12.55, 28.02], [-1.76, 10.5, 28.34], [-7.37, 10.0, 6.96], [-0.41, 3.92, 7.7], [5.42, 8.0, 7.77], [4.08, 6.08, 7.12], [1.47, 7.96, 9.3], [-8.74, 10.12, 9.24], [2.93, 5.97, 9.31], [1.48, 3.97, 9.47], [-7.31, 14.24, 11.35], [-0.02, 8.09, 11.47], [-0.02, 3.9, 11.47], [-7.34, 10.24, 11.5], [1.46, 3.85, 13.44], [2.92, 6.02, 13.53], [-8.76, 10.18, 13.53], [1.46, 8.18, 13.61], [-7.3, 10.13, 15.52], [-5.84, 12.29, 15.61], [0.0, 8.13, 15.61], [-7.3, 14.46, 15.69], [1.46, 8.08, 17.6], [-8.76, 10.24, 17.69], [2.92, 6.08, 17.69], [1.46, 4.09, 17.77], [-7.3, 14.35, 19.68], [0.0, 8.19, 19.77], [-5.84, 12.35, 19.77], [-7.3, 10.36, 19.85], [1.46, 3.98, 21.76], [2.92, 6.15, 21.85], [-8.76, 10.31, 21.85], [1.46, 8.31, 21.93], [-7.31, 10.25, 23.87], [-0.04, 4.05, 23.86], [0.01, 8.29, 23.95], [4.37, 6.27, 24.01], [1.4, 8.24, 26.02], [-8.79, 10.26, 26.06], [2.93, 6.3, 26.02], [1.61, 4.22, 25.9], [3.88, 6.13, 28.24], [-6.04, 16.37, 27.93], [-0.23, 4.21, 27.39], [-7.41, 10.37, 28.31], [-1.53, 1.68, 6.96], [-0.41, 12.24, 7.7], [-0.42, 8.0, 7.77], [-1.76, 6.08, 7.12], [-4.37, 7.96, 9.3], [2.94, 10.12, 9.24], [-2.91, 5.97, 9.31], [-4.36, 3.97, 9.47], [-1.47, 5.92, 11.35], [-5.86, 8.09, 11.47], [-0.02, 12.22, 11.47], [-1.51, 1.92, 11.5], [-4.38, 3.85, 13.44], [-2.92, 6.02, 13.53], [2.92, 10.18, 13.53], [-4.38, 8.18, 13.61], [-1.46, 1.8, 15.52], [0.0, 3.97, 15.61], [-5.84, 8.13, 15.61], [-1.46, 6.13, 15.69], [-4.38, 8.08, 17.6], [2.92, 10.24, 17.69], [-2.92, 6.08, 17.69], [-4.38, 4.09, 17.77], [-1.46, 6.03, 19.68], [-5.84, 8.19, 19.77], [0.0, 4.03, 19.77], [-1.46, 2.04, 19.85], [-4.38, 3.98, 21.76], [-2.92, 6.15, 21.85], [2.92, 10.31, 21.85], [-4.38, 8.31, 21.93], [-1.5, 1.89, 23.89], [-0.01, 12.39, 23.89], [-5.88, 8.23, 23.86], [-1.44, 6.25, 24.01], [-4.23, 8.2, 25.71], [3.0, 10.34, 26.18], [-2.94, 6.1, 25.98], [-4.39, 4.12, 26.04], [-1.7, 6.01, 28.1], [-0.42, 8.31, 27.94], [-0.14, 12.28, 27.92], [-1.19, 2.2, 28.32], [-3.86, 8.93, 57.07], [-3.36, 6.74, 56.14], [-5.57, 5.83, 55.73], [-1.96, 10.33, 54.85], [0.44, 5.53, 55.45], [-0.67, 3.51, 54.57], [-2.71, 7.39, 53.86], [2.36, 8.64, 53.33], [-3.9, 4.44, 53.17], [-4.65, 8.65, 53.24], [0.47, 9.8, 52.48], [-7.27, 5.31, 52.21], [-2.56, 11.53, 51.36], [-0.6, 6.79, 51.15], [-2.18, 2.89, 50.74], [1.38, 10.39, 50.3], [-3.87, 6.08, 50.3], [1.97, 8.17, 49.5], [-4.45, 8.31, 49.5], [-2.19, 9.13, 49.06], [-6.44, 4.72, 48.65], [-2.55, 5.27, 48.44], [-1.46, 7.39, 47.58], [-5.37, 7.7, 47.33], [1.45, 10.81, 46.62], [-3.93, 10.73, 46.54], [-3.47, 6.5, 46.46], [3.34, 9.61, 45.75], [-0.57, 9.91, 45.5], [0.52, 12.02, 44.63], [-1.44, 4.27, 44.42], [0.15, 8.16, 44.03], [2.42, 8.98, 43.57], [-4.01, 9.13, 43.58], [-4.0, 2.89, 42.78], [-3.42, 6.9, 42.78], [-5.68, 6.09, 42.33], [-1.43, 10.51, 41.93], [0.52, 5.78, 41.73], [-0.57, 3.67, 40.85], [-2.5, 7.52, 40.61], [2.37, 8.56, 39.9], [-3.94, 4.48, 39.81], [-4.39, 8.74, 39.74], [0.47, 9.77, 39.03], [-7.3, 5.31, 38.78], [-2.55, 11.52, 37.91], [-0.6, 6.79, 37.7], [-2.18, 2.89, 37.3], [1.38, 10.39, 36.85], [-3.87, 6.08, 36.85], [1.97, 8.17, 36.06], [-4.45, 8.31, 36.06], [-2.19, 9.13, 35.62], [-6.5, 4.83, 35.16], [-2.59, 5.25, 35.01], [-1.45, 7.35, 34.17], [-5.29, 7.77, 33.83], [0.82, 10.59, 33.37], [-3.87, 10.84, 33.11], [-3.44, 6.49, 33.01], [2.96, 9.9, 32.53], [-0.92, 9.59, 31.89], [-0.18, 11.91, 31.52], [-1.48, 4.35, 30.97], [0.37, 8.06, 30.56], [2.35, 9.44, 30.21], [-4.34, 3.45, 29.84], [1.98, 4.77, 57.07], [-9.2, 10.9, 56.14], [0.27, 1.66, 55.73], [3.88, 6.17, 54.85], [-5.39, 9.69, 55.45], [-6.51, 7.67, 54.57], [-8.54, 11.55, 53.86], [-3.48, 12.8, 53.33], [-9.74, 8.6, 53.17], [1.19, 4.49, 53.24], [-5.37, 13.96, 52.48], [-1.43, 1.15, 52.21], [3.28, 7.37, 51.36], [-6.44, 10.95, 51.15], [-8.02, 7.05, 50.74], [-4.45, 14.55, 50.3], [-9.71, 10.24, 50.3], [-3.87, 12.33, 49.5], [1.39, 4.15, 49.5], [-8.03, 13.29, 49.06], [-0.61, 0.56, 48.65], [-8.39, 9.44, 48.44], [-7.3, 11.55, 47.58], [0.47, 3.53, 47.33], [-4.39, 14.97, 46.62], [1.9, 6.57, 46.54], [-9.31, 10.66, 46.46], [-2.5, 13.77, 45.75], [-6.41, 14.07, 45.5], [-5.31, 16.18, 44.63], [-7.28, 8.43, 44.42], [-5.68, 12.33, 44.03], [-3.42, 13.14, 43.57], [1.83, 4.97, 43.58], [-9.84, 7.05, 42.78], [-9.26, 11.07, 42.78], [0.16, 1.93, 42.33], [4.4, 6.34, 41.93], [-5.32, 9.94, 41.73], [-6.41, 7.83, 40.85], [-8.34, 11.68, 40.61], [-3.47, 12.72, 39.9], [-9.78, 8.64, 39.81], [1.45, 4.58, 39.74], [-5.37, 13.93, 39.03], [-1.46, 1.14, 38.78], [3.29, 7.35, 37.91], [-6.44, 10.95, 37.7], [-8.02, 7.05, 37.3], [-4.45, 14.55, 36.85], [-9.71, 10.24, 36.85], [-3.87, 12.33, 36.06], [1.39, 4.15, 36.06], [-8.03, 13.29, 35.62], [-0.65, 0.71, 35.14], [-8.43, 9.42, 35.0], [-7.29, 11.52, 34.16], [0.54, 3.63, 33.82], [-5.11, 14.74, 33.39], [1.98, 6.7, 33.15], [-9.29, 10.66, 33.01], [-2.94, 14.02, 32.66], [-6.81, 13.83, 31.81], [-5.94, 16.11, 31.49], [-7.31, 8.47, 31.06], [-5.53, 12.28, 30.49], [-3.44, 13.52, 30.32], [-10.06, 7.49, 29.86]], "largest_force_eV_per_A": 0.034}, "notes_on_the_results": {"warnings": ["Ba₃As₁₄'s bare levels, and so the dipole, are those of its partly filled plane, and may be far from a real surface's. So may the line-up, where the crystals hardly bond."]}, "run_times": ["structure search with the learned potential PET-MAD and D3 (268 atoms): 550 s on 16 vCPUs (AMD EPYC).", "r²SCAN+rVV10 potentials and edges of a bulk crystal in our DFT code, 2 runs (4 to 34 atoms): 6 to 16 s each on 16 vCPUs (AMD EPYC).", "HSE06 band edges of a bulk crystal in our DFT code (4 atoms): 7 s on 16 vCPUs (AMD EPYC).", "HSE06 band edges of a bulk crystal in our DFT code (34 atoms): 66 s on 60 vCPUs (Intel Xeon).", "r²SCAN+rVV10 relaxation of a slab in our DFT code (268 atoms): 1,158 s on 60 vCPUs (Intel Xeon).", "r²SCAN+rVV10 single point of a slab in our DFT code (268 atoms): 333 s on 60 vCPUs (AMD EPYC).", "r²SCAN+rVV10 relaxation of a slab in our DFT code, 2 runs (132 to 136 atoms): 290 to 359 s each on 16 vCPUs (AMD EPYC).", "r²SCAN+rVV10 single point of a slab in our DFT code, 2 runs (132 to 136 atoms): 135 to 181 s each on 16 vCPUs (AMD EPYC, Intel Xeon).", "r²SCAN+rVV10 relaxation of a slab in our DFT code, with no result as it stopped with an error, 2 runs: 332 to 441 s each on 16 vCPUs (AMD EPYC).", "r²SCAN+rVV10 single point of a slab in our DFT code, with no result as it stopped with an error, 2 runs: 393 to 520 s each on 16 vCPUs (AMD EPYC)."]}